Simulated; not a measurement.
{"formula": "SrAu2Te2", "space_group": "I4_1/amd", "property": "band gap", "method": {"name": "HSE06, without phonons or spin–orbit coupling, but for the values that name the coupling", "program": "dft", "known_error": "In our tests on 150 semiconductors to which it gave 1 to 4 eV, HSE06 missed the measured gap by 0.3 eV on average, and was up to about 1 eV too narrow in ionic ones."}, "notes": ["The change that spin–orbit coupling makes to the gap is from HSE06 made self-consistent with it.", "In our tests on 16 gaps under 4 eV, HSE06 with the coupling was 0.2 eV narrower than measured on average, and it can be 1 eV narrower in an ionic crystal.", "Coordinates of k are in the reciprocal axes of the conventional cell."], "structure": {"origin_choice": 2, "cell": {"a": 6.636, "c": 14.209}, "sites": [["Sr", "4a", 0, 0.75, 0.125], ["Au", "8d", 0, 0, 0.5], ["Te", "8e", 0, 0.25, 0.1102]], "relaxed_in": "r²SCAN+rVV10", "starting_structure": "a guess, made by putting other elements into a structure that a learned potential had relaxed, and scaling its cell"}, "values": {"band_gap_eV": 1.92, "gap_type": "direct", "valence_top_at": "zone-boundary point k = (0, 0, 1)", "conduction_bottom_at": "zone-boundary point k = (0, 0, 1)", "least_direct_gap_eV": 1.92, "band_gap_with_spin_orbit_eV": 1.8, "least_direct_gap_with_spin_orbit_eV": 1.8}, "ground_state": {"method": "r²SCAN+rVV10", "program": "dft", "energy_above_hull_meV_per_atom": 125, "band_gap_eV": 1.4, "band_gap_with_spin_orbit_eV": 1.29, "magnetic_order": "none"}, "run_times": {"this_property": ["HSE06 single point with band energies (10 atoms, 75 k-points, bands at 5 k-points): 36 s on 16 vCPUs (AMD EPYC).", "HSE06 single point (10 atoms, 16 k-points): 13 s on 16 vCPUs (AMD EPYC).", "HSE06+SOC single point (10 atoms, 16 k-points): 59 s on 16 vCPUs (AMD EPYC).", "Together these used 29 vCPU-minutes."]}}